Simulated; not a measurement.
{"series": "Wet etching by HF₂⁻ with NH₄⁺, with 3 further water molecules: Si(OH)–NHSiH₃, with OH or NHSiH₃ on the centre", "what_changes": "the number of NHSiH₃ groups on the centre", "about": "These values are gathered from the members' own records, and the series may have further members that aren't given here. A pair of members is compared in the methods that have both. The methods disagree on it if two put it in opposite orders, each by more than any stated margin, and it's otherwise too close to tell if one is within that margin. Signs are counted likewise. A percentage is null where the mean size is within the margin. Agreement between methods doesn't show that they're right.", "quantities": [{"quantity": "the free-energy barrier at 25 °C, in kJ/mol, as the largest rise from the separate reactants, their complex or an intermediate", "methods_and_checks": ["Each cluster is a free molecule, whose name gives the bond that breaks after a dash, or as atoms 1 and 2 of its SMILES, and one step's rate isn't a film's etch rate. The functionals' values are def2-TZVPD single points by PySCF 2.15.1, in SMD water unless another continuum is named, on B3LYP-D4's structures, which a learned potential proposed, and with B3LYP-D4's vibrations. Any CCSD(T) is Psi4 1.11's DLPNO, with MP2's correction to the basis limit and ωB97M-V's solvation. The separate reactants are the cluster alone, and the etchant with its waters, each at 1 mol/L but for water, which is pure. Every method's barrier is along the path whose top is the lowest found by ωB97M-V, though it may start from a minimum beside that path, and every method's highest free energy is on that same path, which needn't be the lowest by the other methods. These calculations missed their check against measurements. ωB97M-V's barriers are 13 kJ/mol (17%) off on average for molecules in water, and order 49 of 53 clearly different pairs rightly, but its differences are about as far off as the measured ones are large. Against films' etch rates it's 27 kJ/mol (30%) off for Si, Ge and their compounds, and 44 (54%) too low for metals' oxides. It orders only 24 of 35 clear pairs of films rightly, and wrongly makes nitride faster than silica in dilute HF, and Ge slower than Si in H₂O₂.", "The etchant's parts start together, and the cost of bringing them together from a dilute bath is left out."], "members": [{"member": "Si(OH)₃–NHSiH₃", "note": "Associative. Its zero leaves out the coming together of HF₂⁻ and NH₄⁺ from a dilute bath, whose free energy is +11 kJ/mol by ωB97M-V at 1 mol/L, from three waters round each.", "ωB97M-V": 47.5, "PBE0-D3(BJ)": 52.5, "r²SCAN-D4": 47.1, "LC-ωPBE-D3(BJ)": 54.0, "ωB97M-V in C-PCM": 52.3}, {"member": "Si(NHSiH₃)(OH)₂–NHSiH₃", "note": "Associative. Its zero leaves out the coming together of HF₂⁻ and NH₄⁺ from a dilute bath, whose free energy is +11 kJ/mol by ωB97M-V at 1 mol/L, from three waters round each.", "ωB97M-V": 48.8, "PBE0-D3(BJ)": 50.9, "r²SCAN-D4": 41.0, "LC-ωPBE-D3(BJ)": 52.3, "ωB97M-V in C-PCM": 56.3}, {"member": "Si(NHSiH₃)₂(OH)–NHSiH₃", "note": "Associative. Its zero leaves out the coming together of HF₂⁻ and NH₄⁺ from a dilute bath, whose free energy is +11 kJ/mol by ωB97M-V at 1 mol/L, from three waters round each.", "ωB97M-V": 57.2, "PBE0-D3(BJ)": 59.4, "r²SCAN-D4": 51.9, "LC-ωPBE-D3(BJ)": 57.6, "ωB97M-V in C-PCM": 65.2}], "agreement": {"margin": 4.0, "all methods": {"on_each_member's_sign": {"agree": 3, "disagree": 0}, "on_each_pair's_order": {"agree": 1, "disagree": 0, "too_close_to_tell": 2}}, "PBE0-D3(BJ) against ωB97M-V": {"on_each_member's_sign": {"agree": 3, "disagree": 0}, "on_each_pair's_order": {"agree": 2, "disagree": 0, "too_close_to_tell": 1}, "mean_difference": 3.1, "mean_absolute_difference_as_percent_of_the_mean_size": 6.1, "mean_absolute_difference_in_changes_between_members_as_percent_of_their_mean_size": 29.9}, "r²SCAN-D4 against ωB97M-V": {"on_each_member's_sign": {"agree": 3, "disagree": 0}, "on_each_pair's_order": {"agree": 2, "disagree": 0, "too_close_to_tell": 1}, "mean_difference": -4.5, "mean_absolute_difference_as_percent_of_the_mean_size": 8.8, "mean_absolute_difference_in_changes_between_members_as_percent_of_their_mean_size": 76.3}, "LC-ωPBE-D3(BJ) against ωB97M-V": {"on_each_member's_sign": {"agree": 3, "disagree": 0}, "on_each_pair's_order": {"agree": 1, "disagree": 0, "too_close_to_tell": 2}, "mean_difference": 3.47, "mean_absolute_difference_as_percent_of_the_mean_size": 6.8, "mean_absolute_difference_in_changes_between_members_as_percent_of_their_mean_size": 62.9}, "ωB97M-V in C-PCM against ωB97M-V": {"on_each_member's_sign": {"agree": 3, "disagree": 0}, "on_each_pair's_order": {"agree": 2, "disagree": 0, "too_close_to_tell": 1}, "mean_difference": 6.77, "mean_absolute_difference_as_percent_of_the_mean_size": 13.2, "mean_absolute_difference_in_changes_between_members_as_percent_of_their_mean_size": 33.0}}}, {"quantity": "the path's highest free energy above the separate reactants at 25 °C, in kJ/mol", "methods_and_checks": ["Each cluster is a free molecule, whose name gives the bond that breaks after a dash, or as atoms 1 and 2 of its SMILES, and one step's rate isn't a film's etch rate. The functionals' values are def2-TZVPD single points by PySCF 2.15.1, in SMD water unless another continuum is named, on B3LYP-D4's structures, which a learned potential proposed, and with B3LYP-D4's vibrations. Any CCSD(T) is Psi4 1.11's DLPNO, with MP2's correction to the basis limit and ωB97M-V's solvation. The separate reactants are the cluster alone, and the etchant with its waters, each at 1 mol/L but for water, which is pure. Every method's barrier is along the path whose top is the lowest found by ωB97M-V, though it may start from a minimum beside that path, and every method's highest free energy is on that same path, which needn't be the lowest by the other methods. These calculations missed their check against measurements. ωB97M-V's barriers are 13 kJ/mol (17%) off on average for molecules in water, and order 49 of 53 clearly different pairs rightly, but its differences are about as far off as the measured ones are large. Against films' etch rates it's 27 kJ/mol (30%) off for Si, Ge and their compounds, and 44 (54%) too low for metals' oxides. It orders only 24 of 35 clear pairs of films rightly, and wrongly makes nitride faster than silica in dilute HF, and Ge slower than Si in H₂O₂.", "The etchant's parts start together, and the cost of bringing them together from a dilute bath is left out."], "members": [{"member": "Si(OH)₃–NHSiH₃", "ωB97M-V": 47.5, "PBE0-D3(BJ)": 52.5, "r²SCAN-D4": 47.1, "LC-ωPBE-D3(BJ)": 54.0, "ωB97M-V in C-PCM": 52.3}, {"member": "Si(NHSiH₃)(OH)₂–NHSiH₃", "ωB97M-V": 48.8, "PBE0-D3(BJ)": 50.9, "r²SCAN-D4": 41.0, "LC-ωPBE-D3(BJ)": 52.3, "ωB97M-V in C-PCM": 56.3}, {"member": "Si(NHSiH₃)₂(OH)–NHSiH₃", "ωB97M-V": 57.2, "PBE0-D3(BJ)": 59.4, "r²SCAN-D4": 51.9, "LC-ωPBE-D3(BJ)": 57.6, "ωB97M-V in C-PCM": 65.2}], "agreement": {"margin": 4.0, "all methods": {"on_each_member's_sign": {"agree": 3, "disagree": 0}, "on_each_pair's_order": {"agree": 1, "disagree": 0, "too_close_to_tell": 2}}, "PBE0-D3(BJ) against ωB97M-V": {"on_each_member's_sign": {"agree": 3, "disagree": 0}, "on_each_pair's_order": {"agree": 2, "disagree": 0, "too_close_to_tell": 1}, "mean_difference": 3.1, "mean_absolute_difference_as_percent_of_the_mean_size": 6.1, "mean_absolute_difference_in_changes_between_members_as_percent_of_their_mean_size": 29.9}, "r²SCAN-D4 against ωB97M-V": {"on_each_member's_sign": {"agree": 3, "disagree": 0}, "on_each_pair's_order": {"agree": 2, "disagree": 0, "too_close_to_tell": 1}, "mean_difference": -4.5, "mean_absolute_difference_as_percent_of_the_mean_size": 8.8, "mean_absolute_difference_in_changes_between_members_as_percent_of_their_mean_size": 76.3}, "LC-ωPBE-D3(BJ) against ωB97M-V": {"on_each_member's_sign": {"agree": 3, "disagree": 0}, "on_each_pair's_order": {"agree": 1, "disagree": 0, "too_close_to_tell": 2}, "mean_difference": 3.47, "mean_absolute_difference_as_percent_of_the_mean_size": 6.8, "mean_absolute_difference_in_changes_between_members_as_percent_of_their_mean_size": 62.9}, "ωB97M-V in C-PCM against ωB97M-V": {"on_each_member's_sign": {"agree": 3, "disagree": 0}, "on_each_pair's_order": {"agree": 2, "disagree": 0, "too_close_to_tell": 1}, "mean_difference": 6.77, "mean_absolute_difference_as_percent_of_the_mean_size": 13.2, "mean_absolute_difference_in_changes_between_members_as_percent_of_their_mean_size": 33.0}}}]}